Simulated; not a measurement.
{"series": "Adsorption of the compounds MCl4 on aminated monoclinic HfO₂(001), with 3.8 bridging NH₂ and 3.8 bridging OH per nm²", "what_changes": "the central atom M", "about": "These values are gathered from the members' own records, and the series may have further members that aren't given here. A pair of members is compared in the methods that have both. The methods disagree on it if two put it in opposite orders, each by more than any stated margin, and it's otherwise too close to tell if one is within that margin. Signs are counted likewise. A percentage is null where the mean size is within the margin. Agreement between methods doesn't show that they're right.", "quantities": [{"quantity": "adsorption energy, in eV", "methods_and_checks": ["Plane-wave PAW DFT, with one adsorbate in a periodic slab's cell. A learned potential proposed the poses, r²SCAN+rVV10 relaxed the best, and the other functionals took its lowest structure, which they relaxed again on metals and left as it was elsewhere, so another form may be lower in them. Each value is for the lowest structure found in which the adsorbate stays whole, counted from the clean slab and the free adsorbate, and is negative for binding. A member that reacted in every start, or in effect in its lowest structure, is missing. Reactions weren't searched for and no barrier was calculated, so a member with no remark on a lower product may be only metastable too. Members can also differ in their cell, as each one's coverage shows, and unlike surfaces in their slab's thickness and in how fully they're ended."], "members": [{"member": "SiCl4", "note": "0.9 per nm²; Si bonded to the surface's O at 1.66 Å, hydrogen-bonded; counted from a metastable form of the clean slab; its class is unchecked against measurements", "r²SCAN+rVV10": -1.37, "rev-vdW-DF2": -1.05, "RPBE-D3": -0.86, "HSE06-D3": -1.6, "ωB97M-V": -1.5}, {"member": "TiCl4", "note": "0.9 per nm²; Ti bonded to the surface's O at 1.88 Å, hydrogen-bonded; counted from a metastable form of the clean slab; its class is unchecked against measurements", "r²SCAN+rVV10": -1.92, "rev-vdW-DF2": -1.51, "RPBE-D3": -1.47, "HSE06-D3": -2.19, "ωB97M-V": -2.04}, {"member": "ZrCl4", "note": "0.9 per nm²; Zr bonded to the surface's O at 2.06 Å, hydrogen-bonded; counted from a metastable form of the clean slab; its class is unchecked against measurements", "r²SCAN+rVV10": -2.38, "rev-vdW-DF2": -1.95, "RPBE-D3": -1.81, "HSE06-D3": -2.65, "ωB97M-V": -2.58}, {"member": "HfCl4", "note": "0.9 per nm²; Hf bonded to the surface's O at 2.05 Å, hydrogen-bonded; counted from a metastable form of the clean slab; its class is unchecked against measurements", "r²SCAN+rVV10": -2.4, "rev-vdW-DF2": -1.94, "RPBE-D3": -1.81, "HSE06-D3": -2.65, "ωB97M-V": -2.6}], "agreement": {"margin": 0.05, "all methods": {"on_each_member's_sign": {"agree": 4, "disagree": 0}, "on_each_pair's_order": {"agree": 5, "disagree": 0, "too_close_to_tell": 1}}, "rev-vdW-DF2 against r²SCAN+rVV10": {"on_each_member's_sign": {"agree": 4, "disagree": 0}, "on_each_pair's_order": {"agree": 5, "disagree": 0, "too_close_to_tell": 1}, "mean_difference": 0.405, "mean_absolute_difference_as_percent_of_the_mean_size": 20.1, "mean_absolute_difference_in_changes_between_members_as_percent_of_their_mean_size": 12.4}, "RPBE-D3 against r²SCAN+rVV10": {"on_each_member's_sign": {"agree": 4, "disagree": 0}, "on_each_pair's_order": {"agree": 5, "disagree": 0, "too_close_to_tell": 1}, "mean_difference": 0.53, "mean_absolute_difference_as_percent_of_the_mean_size": 26.3, "mean_absolute_difference_in_changes_between_members_as_percent_of_their_mean_size": 13.5}, "HSE06-D3 against r²SCAN+rVV10": {"on_each_member's_sign": {"agree": 4, "disagree": 0}, "on_each_pair's_order": {"agree": 5, "disagree": 0, "too_close_to_tell": 1}, "mean_difference": -0.255, "mean_absolute_difference_as_percent_of_the_mean_size": 12.6, "mean_absolute_difference_in_changes_between_members_as_percent_of_their_mean_size": 3.9}, "ωB97M-V against r²SCAN+rVV10": {"on_each_member's_sign": {"agree": 4, "disagree": 0}, "on_each_pair's_order": {"agree": 5, "disagree": 0, "too_close_to_tell": 1}, "mean_difference": -0.163, "mean_absolute_difference_as_percent_of_the_mean_size": 8.1, "mean_absolute_difference_in_changes_between_members_as_percent_of_their_mean_size": 8.7}}}]}